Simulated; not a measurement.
{"formula": "Ca3Sn2", "space_group": "P4_32_12", "property": "Bader charges", "method": {"name": "r²SCAN, with Bader's analysis of the density", "program": "our DFT code", "known_error": "In our tests on over 100 crystals, our DFT code's and VASP's mean charges of an element differed by 0.01 e in the median, and by about 0.3 e at most, in perchlorates, where our DFT code's match a calculation with all the electrons."}, "notes": ["A Bader charge is not an oxidation state: in a salt it's usually smaller, and in an alloy it also counts how the atoms share the space.", "Our own script averages the atoms' charges, and gives any maximum of the density on a bond between two like atoms of a non-metal or metalloid to those atoms.", "The values leave out spin–orbit coupling."], "caution": "The crystal's structure or ground state is in some doubt; see the notes after the results.", "values": {"mean_charges_e": {"Ca": 1.32, "Sn": -1.97}, "mean_basin_volumes_Å3": {"Ca": 16.7, "Sn": 50.6}}, "structure": {"cell": {"a": 6.118, "c": 16.172}, "sites": [["Ca", "4a", 0.1708, 0.1708, 0], ["Ca", "8b", 0.0957, 0.3489, 0.3875], ["Sn", "8b", 0.0978, 0.1861, 0.8009]], "relaxed_in": "r²SCAN", "starting_structure": "a guess, made by putting other elements into another crystal's structure, and relaxing or resizing it with learned potentials"}, "ground_state": {"method": "r²SCAN", "program": "our DFT code", "energy_above_hull_meV_per_atom": 30, "magnetic_order": "none"}, "notes_on_the_results": {"notes": ["The remaining notes are on the crystal's structure and ground state.", "In r²SCAN, a gap as narrow as this crystal's is often half the real one, or less."]}, "run_times": {"this_property": ["Our DFT code, r²SCAN single point with Bader charges (20 atoms, 72 k-points): 79 s on 4 vCPUs (Intel Xeon)."]}}